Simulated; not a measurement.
{"formula": "Sr3Gd4O9", "space_group": "R3", "property": "surface energy and band edges", "of": {"face": "(0 1 -1 5)", "terminations": ["GdO, with O at 0.13 Å beneath it as cut", "GdO2, with GdO2 at 0.70 Å and Sr at 1.27 Å beneath it as cut"]}, "method": {"name": "r²SCAN on a slab", "program": "dft"}, "notes": ["The cut breaks 8.2 Gd–O (2.22 to 2.27 Å) and 8.2 Sr–O (2.50 to 2.91 Å) bonds per nm², for the two new faces together.", "The slab's two sides differ, so its energy and stress are their means, and any pair of numbers is in the order of the terminations.", "The slab is bare and stoichiometric. A learned potential (PET-OMat, with Tb for Gd) chose its cut.", "The remaining notes are on the crystal's structure and ground state.", "The gap in r²SCAN is typically 20 to 30% too narrow, by our tests.", "r²SCAN can choose the wrong magnetic order, or give one to a crystal that really has none."], "caution": "Some of these results are doubtful; see the notes after them.", "values": {"mean_surface_energy_J_per_m2": null, "ionisation_energy_eV": null, "electron_affinity_eV": null}, "structure": {"cell": {"a": 6.008, "c": 25.688}, "sites": [["Sr", "3a", 0, 0, 0], ["Sr", "3a", 0, 0, 0.1771], ["Sr", "3a", 0, 0, 0.5693], ["Gd", "3a", 0, 0, 0.3076], ["Gd", "3a", 0, 0, 0.4333], ["Gd", "3a", 0, 0, 0.7433], ["Gd", "3a", 0, 0, 0.8717], ["O", "9b", 0.0201, 0.6239, 0.0361], ["O", "9b", 0.0665, 0.3369, 0.9226], ["O", "9b", 0.0713, 0.732, 0.4825]], "relaxed_in": "r²SCAN", "starting_structure": "a guess, made by putting other elements into a known structure and scaling its cell", "slab": {"atoms": 80, "thickness_A": 18.3, "surface_cell": {"a": 6.01, "b": 12.55, "gamma": 76.2}}}, "ground_state": {"method": "r²SCAN", "program": "dft", "energy_above_hull_meV_per_atom": 75, "magnetic_order": "ferrimagnetic", "kind_of_order_is_decided_in_this_method": false}, "notes_on_the_results": {"notes": ["Those differ slightly, which adds to the error of any difference between the runs, and can by itself fail a check.", "As cut, the slab has an electric field inside, from a polar cut or from charge that passes between its sides, and it wasn't relaxed. Another termination of this face needn't have one. Such a field tilts a slab's levels, and makes its energy depend on its thickness. So its figures are unreliable, and none is given as a value.", "The remaining notes are on the crystal's structure and ground state.", "The magnetic order is undecided, since the lowest states are too close to rank with confidence. Its opposed Gd moments are equal, as in an antiferromagnet, and it counts as ferrimagnetic only because no symmetry relates their sites."], "on_the_method": {"known_error": "None applies, since it gives no value."}}, "run_times": {"this_property": ["The learned potential PET-OMat, first guess at the structure, which DFT may not use (16 atoms): 12 s on 4 vCPUs (AMD EPYC).", "The learned potential PET-OMat, screening and relaxations of candidate slabs, 6 runs (at most 96 atoms): from 81 s (1 face) to 8.1 min (16 faces) on 16 vCPUs, summing to 23 min.", "r²SCAN single point, 22 runs (spin-polarised): from 33 s (48 atoms, 8 k-points, cell with vacuum) to 18 min (80 atoms, 45 k-points, cell with vacuum) on 16 vCPUs (AMD EPYC), summing to 2.2 h.", "r²SCAN single point, 6 runs (16 atoms, spin-polarised): from 49 s (48 k-points) to 62 s (56 k-points) on 4 vCPUs (AMD EPYC), summing to 5.8 min.", "r²SCAN single point, 3 runs (27 k-points, spin-polarised, cell with vacuum): from 14 min (128 atoms) to 30 min (160 atoms) on 32 vCPUs (Intel Xeon), summing to 64 min.", "r²SCAN single point, 2 runs (48 atoms, spin-polarised, cell with vacuum): 4.0 min (16 k-points) and 17 min (81 k-points) on 16 vCPUs (AMD EPYC).", "r²SCAN relaxation in a fixed cell, 3 runs (spin-polarised, cell with vacuum): from 2.1 min (48 atoms, 6 k-points, 10 steps) to 10 min (80 atoms, 24 k-points, 5 steps) on 16 vCPUs (AMD EPYC), summing to 17 min.", "r²SCAN single point with band energies (80 atoms, 45 k-points, bands at 17 k-points, spin-polarised, cell with vacuum): 19 min on 16 vCPUs (AMD EPYC).", "r²SCAN single point with band energies, 2 runs (16 atoms, bands at 1 k-point, spin-polarised): 20 s (32 k-points) and 21 s (25 k-points) on 4 vCPUs (AMD EPYC).", "HSE06 single point with band energies (16 atoms, 25 k-points, bands at 1 k-point, spin-polarised): 46 s on 16 vCPUs (AMD EPYC).", "HSE06 single point (48 atoms, 8 k-points, spin-polarised, cell with vacuum): 11 min on 16 vCPUs (Intel Xeon).", "Together these used 95 vCPU-hours.", "These runs were for 9 cuts of its faces together."]}}